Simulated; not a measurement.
{"formula": "Y(TeO3)Cl", "space_group": "Pnma", "property": "Bader charges", "method": {"name": "r²SCAN, with Bader's analysis of the density", "program": "our DFT code", "known_error": "In our tests on over 100 crystals, our DFT code's and VASP's mean charges of an element differed by 0.01 e in the median, and by about 0.3 e at most, in perchlorates, where our DFT code's match a calculation with all the electrons."}, "notes": ["A Bader charge is not an oxidation state: in a salt it's usually smaller, and in an alloy it also counts how the atoms share the space.", "Our own script averages the atoms' charges, and gives any maximum of the density on a bond between two like atoms of a non-metal or metalloid to those atoms.", "The values leave out spin–orbit coupling.", "The remaining notes are on the crystal's structure and ground state.", "The gap in r²SCAN is typically 20 to 30% too narrow, by our tests."], "structure": {"cell": {"a": 7.406, "b": 6.976, "c": 9.088}, "sites": [["Y", "4c", 0.0934, 0.25, 0.0366], ["Te", "4c", 0.1862, 0.25, 0.6307], ["Cl", "4c", 0.4269, 0.25, 0.1895], ["O", "4c", 0.2417, 0.25, 0.8289], ["O", "8d", 0.1439, 0.5666, 0.0667]], "relaxed_in": "r²SCAN", "starting_structure": "a guess, made by putting other elements into another crystal's structure, and relaxing or resizing it with learned potentials"}, "values": {"mean_charges_e": {"Y": 2.3, "Te": 2.38, "Cl": -0.79, "O": -1.3}, "mean_basin_volumes_Å3": {"Y": 12.8, "Te": 21.2, "Cl": 33.6, "O": 16.6}}, "ground_state": {"method": "r²SCAN", "program": "our DFT code", "energy_above_hull_meV_per_atom": 0, "magnetic_order": "none"}, "run_times": {"this_property": ["Our DFT code, r²SCAN single point with Bader charges (24 atoms, 96 k-points): 17 s on 16 vCPUs (Intel Xeon)."]}}